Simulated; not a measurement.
{"formula": "Zr5Te8", "space_group": "C2/m", "property": "plasma frequency and Fermi velocity", "method": {"name": "r²SCAN+rVV10", "program": "The DFT code and BoltzTraP2 26.3.1", "known_error": "In our tests on 28 metals, its plasma frequencies missed the measured ones by 13% in the median and were mostly too high, most of all in the magnets Fe and FeSn, at 1.7 and 2.6 times the measured."}, "notes": ["BoltzTraP2 interpolated the bands from 165 irreducible k-points. The sums over the Fermi surface are at 300 K, without spin–orbit coupling. The plasma frequency is Drude's, unscreened. All electrons are taken to have one mean free path λ, which isn't calculated. Correlations that make electrons heavier are left out."], "values": {"plasma_frequency_eV": 2.2, "rms_fermi_velocity_1e5_m_per_s": 3.53, "resistivity_times_mean_free_path_1e-16_ohm_m2": 37.4, "lowest_plasma_frequency_eV": 1.23, "highest_plasma_frequency_eV": 2.56, "resistivity_times_mean_free_path_along_best_axis_1e-16_ohm_m2": 27.5, "resistivity_times_mean_free_path_along_worst_axis_1e-16_ohm_m2": 107}, "structure": {"cell": {"a": 13.466, "b": 8.057, "c": 9.659, "beta": 133.83}, "sites": [["Zr", "2a", 0, 0, 0], ["Zr", "4h", 0, 0.2675, 0.5], ["Zr", "4i", 0.2503, 0, 0.0132], ["Te", "4i", 0.0475, 0, 0.3413], ["Te", "4i", 0.4513, 0, 0.6706], ["Te", "8j", 0.2037, 0.2603, 0.1726]], "relaxed_in": "r²SCAN+rVV10", "starting_structure": "a guess, made by putting other elements into another crystal's structure, and relaxing or resizing it with learned potentials"}, "ground_state": {"method": "r²SCAN+rVV10", "program": "dft", "energy_above_hull_meV_per_atom": 0, "magnetic_order": "none"}, "notes_on_the_results": {"notes": ["The plasma frequency is 2.56 eV at 3° from the normal to the ab plane, 2.54 along b and 1.23 at 3° from a, with a root mean square of 2.20.", "The resistivity times λ is 27.5 × 10⁻¹⁶ Ω m² at 2° from the normal to the ab plane, 28.9 along b and 107 at 2° from a, with a harmonic mean of 37.4."]}, "run_times": {"this_property": ["r²SCAN+rVV10 single point with band energies, 3 runs (13 atoms, 5×5×5 k-mesh): from 13 s (bands at 60 k-points) to 26 s (bands at 320 k-points) on 16 vCPUs (AMD EPYC), summing to 56 s.", "BoltzTraP2, band interpolation and Boltzmann transport, 2 runs (13 atoms, 6 bands): 3 s (60 irreducible k-points) and 3 s (165 irreducible k-points) on 4 vCPUs (AMD EPYC).", "Together these used 15 vCPU-minutes."]}}